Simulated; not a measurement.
{"formula": "Fr5InCl6", "space_group": "C2/m", "property": "relaxed structure and formation energy", "method": {"name": "r²SCAN+rVV10", "program": "dft", "known_error": "On compounds with a large volume per atom in our tests, it missed measured formation enthalpies by 0.06 eV per atom and volumes by 1.7% on average."}, "notes": ["A learned potential took the relaxation's first steps, and DFT finished it. No distortion of lower symmetry was looked for, except any that an order of spins or orbitals brings, so the crystal may be unstable against one.", "The values with spin–orbit coupling rest on a further run, with no atom moved. All the others leave it out.", "The hull is built from a list of measured and predicted phases of these elements, in the same method. Most of those were relaxed by a learned potential and then loosely by DFT, which in a few left the potential's cell as it was.", "A label such as Fr1 counts that element's sites, in the structure's order.", "The formation energy is relative to bcc Fr (a calculated form, as the solid has never been made), fcc In and Cl₂ molecules.", "Our list of phases has no other structure of this formula, so none was compared.", "Nearly all the compounds of Fr from which the hull is built are copies of like elements' compounds, so a missing competing phase is likelier than usual.", "Francium has no stable isotope, so this crystal is radioactive.", "The gap of a halide in r²SCAN+rVV10 is typically 25 to 35% too narrow, by our tests."], "structure": {"cell": {"a": 8.507, "b": 14.703, "c": 8.493, "beta": 109.55}, "sites": [["Fr", "2a", 0, 0, 0], ["Fr", "4g", 0, 0.3278, 0], ["Fr", "4h", 0, 0.1647, 0.5], ["In", "2d", 0, 0.5, 0.5], ["Cl", "4i", 0.2695, 0, 0.7448], ["Cl", "8j", 0.2341, 0.3436, 0.736]], "relaxed_in": "r²SCAN+rVV10", "before_relaxation": {"source": "a guess, made by putting other elements into another crystal's structure, with its cell estimated from like compounds, by learned potentials and a fit to DFT's volumes", "space_group": "C2/m", "cell": {"a": 8.583, "b": 14.863, "c": 8.567, "beta": 109.53}, "sites": [["Fr", "2a", 0, 0, 0], ["Fr", "4g", 0, 0.3294, 0], ["Fr", "4h", 0, 0.1655, 0.5], ["In", "2d", 0, 0.5, 0.5], ["Cl", "4i", 0.2664, 0, 0.7424], ["Cl", "8j", 0.2366, 0.3426, 0.7385]]}}, "values": {"formation_energy_eV_per_atom": -1.992, "energy_above_hull_meV_per_atom": 80, "band_gap_eV": 4.06, "gap_is_direct": false, "least_direct_gap_eV": 4.11, "density_g_per_cm3": 4.79, "volume_Å3_per_atom": 41.71, "magnetic_order": "none", "formation_energy_with_spin_orbit_eV_per_atom": -1.992, "band_gap_with_spin_orbit_eV": 4.06, "least_direct_gap_with_spin_orbit_eV": 4.08, "dimensions_of_bonding": 3, "is_polar": false, "nearest_neighbours_Å": {"In–Cl": 3.26, "Fr–Cl": 3.47}, "neighbours": {"Fr1": "6 Cl (4 at 3.47 and 2 at 3.64 Å) [FrCl₆ octahedron, angles 83 to 97°]", "Fr2": "6 Cl (2 at 3.47, 2 at 3.48 and 2 at 3.62 Å) [FrCl₆ octahedron, angles 83 to 94°]", "Fr3": "6 Cl (2 at 3.49 and 4 at 3.50 Å) [FrCl₆ octahedron, angles 82 to 93°]", "In": "6 Cl (4 at 3.26 and 2 at 3.30 Å) [InCl₆ octahedron]", "Cl1": "1 In at 3.30 Å and 5 Fr (2 at 3.48, 2 at 3.50 and 1 at 3.64 Å)", "Cl2": "1 In at 3.26 Å and 5 Fr at 3.47 to 3.62 Å"}, "lowest_mixture_of_other_formulas": [{"formula": "FrCl", "space_group": "Pm-3m", "share_of_atoms": 0.75, "formation_energy_eV_per_atom": -2.266, "structure_is_by_analogy": true}, {"formula": "Fr3In2Cl9", "space_group": "R-3c", "share_of_atoms": 0.194, "formation_energy_eV_per_atom": -1.916, "structure_is_by_analogy": true}, {"formula": "In", "share_of_atoms": 0.056}], "energy_above_that_mixture_meV_per_atom": 80}, "notes_on_the_results": {"notes": ["The relaxed crystal is itself among the listed phases, one built by analogy with a form of Cs₅InCl₆.", "No moments survive from a start with parallel spins.", "The band gap is indirect, from a point near k = (0.57, 0.05, 0.08) to a point near k = (0.1, 0, 0). The least direct gap lies at the zone-boundary point k = (0, 0, 0.5). Here k is in the reciprocal axes of the conventional cell."]}, "run_times": {"relaxation_and_ground_state": ["The learned potential PET-MAD, first guess at the structure, which DFT may not use (12 atoms): 16 s on 4 vCPUs (AMD EPYC).", "r²SCAN+rVV10 single point, 2 runs (12 atoms): 94 s (18 k-points) and 2.5 min (3×3×3 k-mesh, spin-polarised) on 4 vCPUs (Intel Xeon).", "r²SCAN+rVV10 relaxation, 2 runs (12 atoms): 42 s (100 k-points, 2 steps) and 2.2 min (3×3×3 k-mesh, 10 steps) on 16 vCPUs (Intel Xeon).", "r²SCAN+rVV10 single point with band energies, 3 runs (12 atoms, 3×3×3 k-mesh): from 30 s (bands at 37 k-points) to 61 s (bands at 83 k-points) on 16 vCPUs (Intel Xeon), summing to 2.3 min.", "r²SCAN+rVV10+SOC single point with band energies (12 atoms, 18 k-points, bands at 12 k-points): 2.1 min on 16 vCPUs (Intel Xeon).", "Together these used 2.2 vCPU-hours."]}}